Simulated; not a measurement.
{"formula": "Mg2Ni3Rh", "space_group": "P6_3/mmc", "property": "plasma frequency and Fermi velocity", "method": {"name": "r²SCAN", "program": "The DFT code and BoltzTraP2 26.3.1", "known_error": "In our tests on 28 metals, its plasma frequencies missed the measured ones by 13% in the median and were mostly too high, most of all in the magnets Fe and FeSn, at 1.7 and 2.6 times the measured."}, "notes": ["BoltzTraP2 interpolated the bands from 280 irreducible k-points. The sums over the Fermi surface are at 300 K, without spin–orbit coupling. The plasma frequency is Drude's, unscreened. All electrons are taken to have one mean free path λ, which isn't calculated. Correlations that make electrons heavier are left out.", "These are the figures of the magnetic order that is given, and can change much with that order."], "caution": "The crystal's structure or ground state is in some doubt; see the notes after the results.", "structure": {"cell": {"a": 4.785, "c": 8.16}, "sites": [["Mg", "4f", "1/3", "2/3", 0.0647], ["Ni", "6h", 0.8285, 0.657, 0.25], ["Rh", "2a", 0, 0, 0]], "relaxed_in": "r²SCAN", "starting_structure": "a guess, made by putting other elements into another crystal's structure, and relaxing or resizing it with learned potentials"}, "values": {"plasma_frequency_eV": 3.83, "rms_fermi_velocity_1e5_m_per_s": 3.94, "resistivity_times_mean_free_path_1e-16_ohm_m2": 15.0, "lowest_plasma_frequency_eV": 2.53, "highest_plasma_frequency_eV": 4.34, "resistivity_times_mean_free_path_along_best_axis_1e-16_ohm_m2": 11.6, "resistivity_times_mean_free_path_along_worst_axis_1e-16_ohm_m2": 36.2, "spin_polarisation_of_current_percent": 14}, "ground_state": {"method": "r²SCAN", "program": "dft", "energy_above_hull_meV_per_atom": 0, "magnetic_order": "ferromagnetic"}, "notes_on_the_results": {"notes": ["The plasma frequency is 4.34 eV in the ab plane and 2.53 along c, with a root mean square of 3.83.", "The resistivity times λ is 11.6 × 10⁻¹⁶ Ω m² in the ab plane and 36.2 along c, with a harmonic mean of 15.0.", "The mean plasma frequency is 2.89 eV for the majority spin and 2.52 eV for the minority spin, which add in squares. In these sums the two spins have 0.15 and 0.34 states per eV and atom, with root-mean-square velocities of 5.38 and 3.11 × 10⁵ m/s. With one relaxation time, the current's spin polarisation is 14%, in favour of the majority spin.", "The remaining notes are on the crystal's structure and ground state.", "Learned potentials relaxed some other structures of this formula and put them higher, and DFT didn't calculate them, so one may still be lower.", "DFT often gives a metal weak moments that the real one lacks, so this one's may not be real."]}, "run_times": {"this_property": ["r²SCAN single point with band energies, 5 runs (12 atoms, 726 k-points, spin-polarised): from 19 s (bands at 120 k-points) to 85 s (bands at 320 k-points) on 16 vCPUs, summing to 3.4 min.", "BoltzTraP2, band interpolation and Boltzmann transport, 3 runs (12 atoms, 20 bands): from 9 s (120 irreducible k-points) to 12 s (56 irreducible k-points) on 4 vCPUs (AMD EPYC), summing to 32 s.", "Together these used 57 vCPU-minutes."]}}